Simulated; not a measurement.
{"formula": "Sc3MgPd4", "space_group": "R-3m", "property": "orbital make-up of the electronic states", "method": {"name": "r²SCAN, with Löwdin's projections of the states", "program": "our DFT code", "known_error": "In our tests on 61 crystals, our DFT code and VASP agreed within 0.05 eV on a centre and 1 point on a share nine times in ten, but another choice of orbitals often changes a share by 10 to 60% of itself, and typically moves a centre by 0.1 eV, or by 0.3 for an early metal's d and 0.7 for a metal's p."}, "notes": ["Our DFT code projects the states on free atoms' orbitals, made orthogonal by Löwdin's method, and our own script averages over energy, so counts and shares are approximate.", "A shell's centre is the mean energy of the middle 80% of its filled states, over all its element's atoms, and its marks are the means around their 10% and 90% points. Its count includes its share of the bonds, so a formally empty shell has one too.", "Energies are from the Fermi level, and states are counted down to −12 eV, or −17 for Sc 3d. A shell may have gaps between its marks, so its centre is a mean and needn't be a level. Weight in a distant band can pull a mark far out, and the centre too.", "Densities of states are of both spins, and are converged to about 5%, except beside narrow peaks and in dips. Those at the Fermi level are averaged over about 0.1 eV, so beside a steep edge they take in its tail.", "The rest of the states lies in shells that aren't named, such as most elements' outer s, or in no orbital, as between the atoms. Most metals' empty p shells aren't projected on, so their neighbours' counts and shares take in part of that weight.", "The d shell of Sc is wide enough to take in part of the neighbours' states, so its weight in the filled states and at the Fermi level can be too high."], "values": {"filled_shells": {"Sc 3d": {"electrons_per_atom": 1.8, "centre_eV": -2.46, "lower_mark_eV": -4.6, "upper_mark_eV": -0.2}, "Pd 4d": {"electrons_per_atom": 9.3, "centre_eV": -3.59, "lower_mark_eV": -4.5, "upper_mark_eV": -2.5}}, "states_at_the_fermi_level_per_eV_per_atom": 0.58, "mean_states_per_eV_per_atom_in_ranges_from_the_fermi_level": {"−1.5 to 0 eV": 0.43, "−0.3 to 0 eV": 0.57, "0 to 0.3 eV": 0.57, "0 to 1.5 eV": 0.79}, "shares_at_the_fermi_level_percent": {"Sc 3d": 49, "Pd 4d": 16, "the rest": 36}, "states_at_the_fermi_level_per_eV_per_atom_of_its_element": {"Sc 3d": 0.75, "Pd 4d": 0.18}}, "structure": {"cell": {"a": 4.619, "c": 22.581}, "sites": [["Sc", "3a", 0, 0, 0], ["Sc", "6c", 0, 0, 0.2466], ["Mg", "3b", 0, 0, 0.5], ["Pd", "6c", 0, 0, 0.1228], ["Pd", "6c", 0, 0, 0.373]], "relaxed_in": "r²SCAN", "starting_structure": "a guess, made by putting other elements into another crystal's structure, and relaxing or resizing it with learned potentials"}, "ground_state": {"method": "r²SCAN", "program": "our DFT code", "energy_above_hull_meV_per_atom": 0, "magnetic_order": "none"}, "notes_on_the_results": {"notes": ["Within 1.5 eV of the Fermi level the density of states, per eV and atom and averaged over about 0.1 eV, is highest (1.25) at +1.20 eV. Within 1.5 eV of the Fermi level it is lowest (0.27) at −1.35 eV."]}, "run_times": {"this_property": ["Our DFT code, r²SCAN single point with density of states (8 atoms, 9×9×9 k-mesh, 17×17×17 k-mesh for the density of states): 28 s on 16 vCPUs (AMD EPYC)."]}}